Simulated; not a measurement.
{"material": "R-3c Ga₂O₃(01-12) on P6₃mc ZnO(10-10)", "family": "junctions of semiconductors and insulators", "design": {"substrate": "ZnO", "film": "Ga2O3 R-3c", "fit": 1}, "method": "One abrupt interface between two stoichiometric slabs in vacuum, at 0 K, with the film strained to the substrate. Indices are on the axes of each space group's standard setting. Each crystal was relaxed beforehand in r²SCAN+rVV10 in VASP. The learned potential PET-MAD ranked its faces and endings, and with D3 chose the arrangement, and but for magnetic metals and some other magnets set the film's thinning and inner displacements and each slab's far face, which DFT holds as they are. r²SCAN+rVV10 in our DFT code (PAW, 480 eV, dipole correction) relaxed up to 6 Å on each side of the interface, and the same atoms of each slab alone, for up to three pairs of endings. The values are those of the pair with the highest work of separation less the cost of its two cuts, which is the potential's less what the bare slabs gain in DFT. Band edges are those of the unstrained bulk crystals in HSE06, plus any spin–orbit shift from r²SCAN in VASP, lined up by the atoms' potentials in each slab's middle, and followed to the interface along any field there.", "check_against_measurements": {"summary": "The valence offsets were compared with published measurements on 103 pairs, whatever face was measured, and the conduction offsets on 40, many of them derived from measured gaps. They were 0.91 and 0.93 eV off (root mean square). Half of the valence offsets were within 0.38 eV, but 19 missed by over 1 eV, and the worst by 3.9 eV. Sorted afterwards, those with a face that is said to be made neutral by a partly filled plane, or with a warning of a field, did no better than predicting no change, and those with a gap of over 6 eV were about 1.2 eV off. The work and the dipole are unchecked. About a fifth of the library was added after this comparison: most of its magnets, ordered alloys and semimetals, every crystal of over 24 atoms, and those with Pr, Nd or a noble gas.", "properties": {"valence offset": {"bar": "missed, with a mean error in a change of 0.92 eV, against a bar of 0.35 and 1.76 for predicting no change", "least_change_taken_as_resolved": "0.95 eV"}, "conduction offset": {"bar": "missed, with a mean error in a change of 0.70 eV, against a bar of 0.35 and 1.42 for predicting no change", "least_change_taken_as_resolved": "0.95 eV"}}}, "known_limit": "Our DFT code often warns that a k-mesh, which is shifted off Γ, lacks the crystal's symmetry. For 107 bulk crystals with that warning, the HSE06 gaps were within 0.1 eV of VASP's. Its effect on the slabs is untested.", "warnings": ["Nothing tests how far the two crystals would react in time, or whether this interface could be grown. Other faces, endings or oxygen contents can give very different values."], "substrate": {"formula": "ZnO", "space_group": "P6_3mc", "lattice_lengths_A": [3.232, 3.232, 5.202], "face": "(10-10)", "cells_in_the_ending": 1, "outer_planes_before_relaxing": "ZnO, ZnO at 0.9 Å, ZnO at 2.8 Å", "on_the_relaxed_bare_face": "each element's outermost atom lies at a depth of 0.0 Å for O and 0.3 Å for Zn", "hse06_gap_eV": 2.52, "r2scan_rvv10_gap_without_spin_orbit_coupling_eV": 1.19, "spin_orbit_coupling_included": true, "bare_ionisation_energy_eV": 7.08, "bare_electron_affinity_eV": 4.55}, "film": {"formula": "Ga2O3", "space_group": "R-3c", "lattice_lengths_A": [4.985, 4.985, 13.421], "face": "(01-12)", "cells_in_the_ending": 1, "outer_planes_before_relaxing": "O₂, Ga₂ at 0.3 Å, O₂ at 1.1 Å, Ga₂ at 1.9 Å", "on_the_relaxed_bare_face": "each element's outermost atom lies at a depth of 0.0 Å for O and 0.4 Å for Ga", "note": "The lattice lengths are the unstrained crystal's, and the bare levels the strained film's.", "hse06_gap_eV": 4.63, "r2scan_rvv10_gap_without_spin_orbit_coupling_eV": 3.53, "spin_orbit_coupling_included": true, "bare_ionisation_energy_eV": 8.1, "bare_electron_affinity_eV": 3.46}, "fit": "2 cells of Ga₂O₃(01-12) on 3 of ZnO(10-10), with [01-1-1] along [0001], in 50.4 Å² and 196 atoms; the film is strained by −2.2% and −2.8% in the plane and +3.1% along its normal", "values": {"valence_offset_eV": -1.13, "conduction_offset_eV": 0.98, "work_of_separation_J_per_m2": 1.35, "shortest_distance_across_A": 1.94, "interface_dipole_eV": -0.11, "alignment": "straddling (type I), with the lower conduction edge in ZnO and the higher valence edge in ZnO"}, "standard_errors": {}, "definitions": {"valence_offset_eV": "The film's valence edge less the substrate's.", "conduction_offset_eV": "The film's conduction edge less the substrate's.", "work_of_separation_J_per_m2": "The energy to part the interface into two relaxed slabs, with the film still strained.", "shortest_distance_across_A": "The shortest distance between an atom of the substrate and one of the film.", "interface_dipole_eV": "How far joining raises the film's levels against the substrate's, from where a common vacuum level puts them."}, "search": ["the learned potential PET-MAD, with D3's dispersion, relaxed 32 placings, and has a work of separation of 1.34 J/m² for this one", "ZnO ends, before relaxing and in one cell of its face, in ZnO, ZnO at 0.9 Å, ZnO at 2.8 Å", "Ga₂O₃ ends, before relaxing and in one cell of its face, in O₂, Ga₂ at 0.3 Å, O₂ at 1.1 Å, Ga₂ at 1.9 Å"], "other_endings": [], "bonding": "shortest distance across 1.94 Å (Ga–O, the film's atom first); contacts within 1.17 times their covalent radii and 0.7 Å of both atoms' shortest: Ga–O 4.0 per nm² at 1.94–1.97 Å, O–Zn 4.0 per nm² at 1.96–2.05 Å, Ga–Zn 2.0 per nm² at 2.73 Å", "structure": {"cell_A": [[0.0, 5.202, 0.0], [-9.696, 0.0, 0.0], [0.0, 0.0, 53.76]], "symbols": "Zn O Zn O Zn O Zn O Zn O Zn O Zn O Zn O Zn O Zn O Zn O Zn O Zn O Zn O Zn O Zn O Zn O Zn O Zn O Zn O Zn O Zn O Zn O Zn O Zn O Zn O Zn O Zn O Zn O Zn O Zn O Zn O Zn O Zn O Zn O Zn O Zn O Zn O Zn O Zn O Zn O Zn O Zn O Zn O Zn O Zn O Zn O Zn O O O Ga Ga O O Ga Ga O O O O Ga Ga O O Ga Ga O O O O Ga Ga O O Ga Ga O O O O Ga Ga O O Ga Ga O O O O Ga Ga O O Ga Ga O O O O Ga Ga O O Ga Ga O O O O Ga Ga O O Ga Ga O O O O Ga Ga O O Ga Ga O O O O Ga Ga O O Ga Ga O O O O Ga Ga O O Ga Ga O O", "substrate_atoms": 96, "positions_from_the_learned_potential_A": [[-4.86, 5.03, 7.46], [-4.85, 3.22, 7.13], [-3.23, 2.61, 7.93], [-3.24, 0.64, 8.06], [-3.23, 5.19, 9.96], [-3.23, 3.23, 9.89], [-4.85, 2.62, 10.81], [-4.85, 0.64, 10.84], [-4.85, 0.0, 12.69], [-4.85, 3.23, 12.69], [-3.23, 2.6, 13.63], [-3.23, 0.63, 13.63], [-3.23, 0.0, 15.49], [-3.23, 3.23, 15.49], [-4.85, 2.6, 16.43], [-4.85, 0.63, 16.43], [-4.85, 0.0, 18.29], [-4.85, 3.23, 18.29], [-3.23, 2.6, 19.22], [-3.23, 0.63, 19.22], [-3.23, 0.0, 21.09], [-3.23, 3.23, 21.09], [-4.85, 2.6, 22.02], [-4.85, 0.63, 22.02], [-4.82, 0.03, 23.89], [-4.8, 3.26, 23.87], [-6.47, 2.59, 24.61], [-6.55, 0.65, 24.59], [-3.25, 0.0, 26.57], [-3.26, 3.25, 26.72], [-4.99, 2.56, 27.38], [-4.89, 0.78, 26.91], [-1.62, 5.03, 7.46], [-1.62, 3.22, 7.13], [-0.0, 2.61, 7.93], [-0.01, 0.64, 8.06], [-0.0, 5.19, 9.96], [-0.0, 3.23, 9.89], [-1.62, 2.62, 10.81], [-1.62, 0.64, 10.84], [-1.62, 0.0, 12.69], [-1.62, 3.23, 12.69], [-0.0, 2.6, 13.63], [-0.0, 0.63, 13.63], [-0.0, 0.0, 15.49], [-0.0, 3.23, 15.49], [-1.62, 2.6, 16.43], [-1.62, 0.63, 16.43], [-1.62, 0.0, 18.29], [-1.62, 3.23, 18.29], [-0.0, 2.6, 19.22], [-0.0, 0.63, 19.22], [-0.0, 0.0, 21.09], [-0.0, 3.23, 21.09], [-1.62, 2.6, 22.02], [-1.62, 0.63, 22.02], [-1.49, 0.01, 23.92], [-1.58, 3.23, 23.92], [-3.22, 2.59, 24.82], [-3.14, 0.64, 24.69], [-9.68, 0.04, 27.19], [-9.64, 3.27, 26.82], [-1.66, 2.65, 27.57], [-1.82, 0.65, 27.68], [-8.09, 5.03, 7.46], [-8.08, 3.22, 7.13], [-6.47, 2.61, 7.93], [-6.47, 0.64, 8.06], [-6.47, 5.19, 9.96], [-6.47, 3.23, 9.89], [-8.08, 2.62, 10.81], [-8.08, 0.64, 10.84], [-8.08, 0.0, 12.69], [-8.08, 3.23, 12.69], [-6.46, 2.6, 13.63], [-6.46, 0.63, 13.63], [-6.46, 0.0, 15.49], [-6.46, 3.23, 15.49], [-8.08, 2.6, 16.43], [-8.08, 0.63, 16.43], [-8.08, 0.0, 18.29], [-8.08, 3.23, 18.29], [-6.46, 2.6, 19.22], [-6.46, 0.63, 19.22], [-6.46, 0.0, 21.09], [-6.46, 3.23, 21.09], [-8.08, 2.6, 22.02], [-8.08, 0.63, 22.02], [-8.22, 0.0, 23.89], [-8.17, 3.23, 23.87], [-0.02, 2.59, 24.9], [-9.68, 0.62, 25.1], [-6.5, 0.0, 26.44], [-6.54, 3.3, 26.43], [-7.98, 2.48, 27.31], [-7.8, 0.65, 27.8], [-5.06, 5.16, 46.63], [-6.1, 2.56, 46.63], [-6.64, 4.3, 46.2], [-9.37, 1.7, 46.2], [-8.29, 3.14, 45.57], [-7.72, 0.54, 45.57], [-9.17, 4.62, 44.73], [-6.84, 2.01, 44.73], [-6.05, 3.86, 44.33], [-5.12, 1.26, 44.33], [-7.54, 2.16, 42.93], [-8.48, 4.76, 42.93], [-9.23, 1.39, 42.57], [-6.79, 3.99, 42.58], [-5.85, 0.24, 41.77], [-5.32, 2.84, 41.77], [-6.79, 1.69, 40.95], [-9.23, 4.29, 40.95], [-8.49, 0.92, 40.63], [-7.53, 3.53, 40.62], [-5.11, 4.43, 39.17], [-6.06, 1.83, 39.17], [-6.81, 3.67, 38.84], [-9.21, 1.07, 38.84], [-8.27, 2.52, 38.02], [-7.75, 5.12, 38.03], [-9.21, 3.97, 37.21], [-6.81, 1.37, 37.21], [-6.06, 3.21, 36.88], [-5.11, 0.61, 36.88], [-7.53, 1.52, 35.43], [-8.48, 4.12, 35.43], [-9.23, 0.75, 35.1], [-6.79, 3.35, 35.1], [-5.84, 4.8, 34.29], [-5.32, 2.2, 34.3], [-6.77, 1.04, 33.48], [-9.24, 3.65, 33.51], [-8.48, 0.28, 33.12], [-7.55, 2.88, 33.17], [-5.12, 3.74, 31.74], [-6.06, 1.22, 31.73], [-6.83, 2.99, 31.42], [-9.17, 0.45, 31.33], [-8.19, 1.87, 30.46], [-7.68, 4.43, 30.51], [-9.27, 3.36, 29.98], [-6.78, 0.69, 29.5], [-5.97, 2.46, 29.17], [-5.11, 5.08, 29.52], [-0.22, 5.16, 46.63], [-1.25, 2.56, 46.63], [-1.79, 4.3, 46.2], [-4.53, 1.7, 46.2], [-3.44, 3.14, 45.57], [-2.88, 0.54, 45.57], [-4.33, 4.62, 44.73], [-1.99, 2.01, 44.73], [-1.2, 3.86, 44.33], [-0.27, 1.26, 44.33], [-2.69, 2.16, 42.93], [-3.63, 4.76, 42.93], [-4.38, 1.39, 42.57], [-1.94, 3.99, 42.58], [-1.0, 0.24, 41.77], [-0.47, 2.84, 41.77], [-1.94, 1.69, 40.95], [-4.38, 4.29, 40.95], [-3.64, 0.92, 40.63], [-2.68, 3.53, 40.62], [-0.26, 4.43, 39.17], [-1.21, 1.83, 39.17], [-1.96, 3.67, 38.84], [-4.36, 1.07, 38.84], [-3.42, 2.52, 38.02], [-2.9, 5.12, 38.03], [-4.36, 3.97, 37.21], [-1.96, 1.37, 37.21], [-1.22, 3.21, 36.88], [-0.26, 0.61, 36.88], [-2.68, 1.52, 35.43], [-3.64, 4.12, 35.43], [-4.38, 0.75, 35.1], [-1.94, 3.35, 35.1], [-1.0, 4.8, 34.29], [-0.48, 2.19, 34.29], [-1.94, 1.04, 33.45], [-4.36, 3.65, 33.49], [-3.64, 0.28, 33.09], [-2.69, 2.87, 33.11], [-0.26, 3.75, 31.75], [-1.2, 1.17, 31.69], [-1.98, 2.98, 31.33], [-4.39, 0.46, 31.29], [-3.4, 1.86, 30.42], [-2.87, 4.44, 30.46], [-4.5, 3.36, 29.93], [-1.86, 0.65, 29.63], [-1.14, 2.51, 29.45], [-0.15, 5.08, 29.5]], "relaxed_positions_A": [[-4.86, 5.03, 7.46], [-4.85, 3.22, 7.13], [-3.23, 2.61, 7.93], [-3.24, 0.64, 8.06], [-3.23, 5.19, 9.96], [-3.23, 3.23, 9.89], [-4.85, 2.62, 10.81], [-4.85, 0.64, 10.84], [-4.85, 0.0, 12.69], [-4.85, 3.23, 12.69], [-3.23, 2.6, 13.63], [-3.23, 0.63, 13.63], [-3.23, 0.0, 15.49], [-3.23, 3.23, 15.49], [-4.85, 2.6, 16.43], [-4.85, 0.63, 16.43], [-4.85, 0.0, 18.29], [-4.85, 3.23, 18.29], [-3.23, 2.6, 19.22], [-3.23, 0.63, 19.22], [-3.23, 0.0, 21.09], [-3.23, 3.23, 21.09], [-4.85, 2.6, 22.02], [-4.85, 0.63, 22.02], [-4.82, 0.04, 23.89], [-4.8, 3.26, 23.87], [-6.48, 2.59, 24.6], [-6.55, 0.65, 24.59], [-3.26, 0.0, 26.57], [-3.26, 3.25, 26.73], [-4.99, 2.56, 27.38], [-4.9, 0.76, 26.94], [-1.62, 5.03, 7.46], [-1.62, 3.22, 7.13], [-0.0, 2.61, 7.93], [-0.01, 0.64, 8.06], [-0.0, 5.19, 9.96], [-0.0, 3.23, 9.89], [-1.62, 2.62, 10.81], [-1.62, 0.64, 10.84], [-1.62, 0.0, 12.69], [-1.62, 3.23, 12.69], [0.0, 2.6, 13.63], [0.0, 0.63, 13.63], [0.0, 0.0, 15.49], [0.0, 3.23, 15.49], [-1.62, 2.6, 16.43], [-1.62, 0.63, 16.43], [-1.62, 0.0, 18.29], [-1.62, 3.23, 18.29], [0.0, 2.6, 19.22], [0.0, 0.63, 19.22], [0.0, 0.0, 21.09], [0.0, 3.23, 21.09], [-1.62, 2.6, 22.02], [-1.62, 0.63, 22.02], [-1.5, 0.01, 23.92], [-1.58, 3.23, 23.92], [-3.22, 2.59, 24.82], [-3.14, 0.64, 24.69], [-9.68, 0.03, 27.17], [-9.65, 3.26, 26.83], [-1.67, 2.65, 27.58], [-1.83, 0.65, 27.69], [-8.09, 5.03, 7.46], [-8.08, 3.22, 7.13], [-6.47, 2.61, 7.93], [-6.47, 0.64, 8.06], [-6.47, 5.19, 9.96], [-6.47, 3.23, 9.89], [-8.08, 2.62, 10.81], [-8.08, 0.64, 10.84], [-8.08, 0.0, 12.69], [-8.08, 3.23, 12.69], [-6.46, 2.6, 13.63], [-6.46, 0.63, 13.63], [-6.46, 0.0, 15.49], [-6.46, 3.23, 15.49], [-8.08, 2.6, 16.43], [-8.08, 0.63, 16.43], [-8.08, 0.0, 18.29], [-8.08, 3.23, 18.29], [-6.46, 2.6, 19.22], [-6.46, 0.63, 19.22], [-6.46, 0.0, 21.09], [-6.46, 3.23, 21.09], [-8.08, 2.6, 22.02], [-8.08, 0.63, 22.02], [-8.23, 0.0, 23.89], [-8.18, 3.24, 23.87], [-0.02, 2.59, 24.9], [-9.68, 0.62, 25.11], [-6.51, -0.0, 26.43], [-6.54, 3.29, 26.43], [-7.98, 2.48, 27.32], [-7.81, 0.64, 27.8], [-5.06, 5.15, 46.63], [-6.09, 2.55, 46.63], [-6.63, 4.29, 46.2], [-9.37, 1.69, 46.2], [-8.28, 3.14, 45.57], [-7.72, 0.53, 45.57], [-9.17, 4.61, 44.73], [-6.84, 2.0, 44.73], [-6.04, 3.85, 44.33], [-5.12, 1.25, 44.33], [-7.53, 2.15, 42.93], [-8.48, 4.75, 42.93], [-9.22, 1.38, 42.58], [-6.78, 3.98, 42.58], [-5.84, 0.23, 41.77], [-5.32, 2.83, 41.77], [-6.78, 1.68, 40.95], [-9.23, 4.28, 40.96], [-8.48, 0.92, 40.63], [-7.53, 3.52, 40.62], [-5.1, 4.42, 39.17], [-6.06, 1.82, 39.17], [-6.8, 3.66, 38.84], [-9.21, 1.06, 38.84], [-8.27, 2.51, 38.03], [-7.74, 5.11, 38.03], [-9.21, 3.96, 37.21], [-6.8, 1.36, 37.21], [-6.06, 3.2, 36.88], [-5.1, 0.6, 36.88], [-7.53, 1.51, 35.43], [-8.48, 4.11, 35.43], [-9.23, 0.74, 35.1], [-6.78, 3.34, 35.1], [-5.84, 4.79, 34.3], [-5.31, 2.2, 34.31], [-6.77, 1.03, 33.49], [-9.23, 3.65, 33.51], [-8.47, 0.28, 33.12], [-7.55, 2.88, 33.17], [-5.11, 3.74, 31.75], [-6.05, 1.22, 31.74], [-6.82, 2.98, 31.42], [-9.17, 0.45, 31.34], [-8.19, 1.86, 30.46], [-7.67, 4.43, 30.52], [-9.26, 3.36, 29.99], [-6.79, 0.67, 29.48], [-5.96, 2.46, 29.19], [-5.12, 5.07, 29.54], [-0.21, 5.15, 46.63], [-1.25, 2.55, 46.63], [-1.78, 4.29, 46.2], [-4.52, 1.69, 46.2], [-3.44, 3.14, 45.57], [-2.87, 0.53, 45.57], [-4.32, 4.61, 44.73], [-1.99, 2.0, 44.73], [-1.19, 3.85, 44.33], [-0.27, 1.25, 44.33], [-2.68, 2.15, 42.93], [-3.63, 4.75, 42.93], [-4.38, 1.38, 42.58], [-1.94, 3.98, 42.58], [-0.99, 0.23, 41.77], [-0.47, 2.83, 41.77], [-1.94, 1.68, 40.95], [-4.38, 4.28, 40.96], [-3.64, 0.92, 40.63], [-2.68, 3.52, 40.62], [-0.26, 4.42, 39.17], [-1.21, 1.82, 39.17], [-1.95, 3.66, 38.84], [-4.36, 1.06, 38.84], [-3.42, 2.51, 38.03], [-2.89, 5.11, 38.03], [-4.36, 3.96, 37.21], [-1.95, 1.36, 37.21], [-1.21, 3.2, 36.88], [-0.25, 0.6, 36.88], [-2.68, 1.51, 35.43], [-3.63, 4.11, 35.43], [-4.38, 0.74, 35.1], [-1.93, 3.34, 35.1], [-1.0, 4.8, 34.3], [-0.47, 2.19, 34.3], [-1.94, 1.03, 33.46], [-4.36, 3.64, 33.5], [-3.64, 0.27, 33.1], [-2.68, 2.86, 33.12], [-0.26, 3.74, 31.76], [-1.19, 1.16, 31.71], [-1.97, 2.97, 31.33], [-4.39, 0.45, 31.3], [-3.4, 1.86, 30.43], [-2.86, 4.44, 30.47], [-4.49, 3.36, 29.94], [-1.86, 0.65, 29.63], [-1.14, 2.51, 29.46], [-0.16, 5.07, 29.52]], "largest_force_eV_per_A": 0.049}, "run_times": ["structure search with the learned potential PET-MAD and D3 (196 atoms): 527 s on 16 vCPUs (AMD EPYC).", "r²SCAN+rVV10 potentials and edges of a bulk crystal in our DFT code, 2 runs (4 to 10 atoms): 4 to 5 s each on 16 vCPUs (AMD EPYC).", "HSE06 band edges of a bulk crystal in our DFT code, 2 runs (4 to 10 atoms): 7 to 13 s each on 16 vCPUs (AMD EPYC, Intel Xeon).", "r²SCAN+rVV10 relaxation of a slab in our DFT code, 3 runs (96 to 196 atoms): 43 to 386 s each on 16 vCPUs (AMD EPYC).", "r²SCAN+rVV10 single point of a slab in our DFT code, 3 runs (96 to 196 atoms): 46 to 156 s each on 16 vCPUs (AMD EPYC, Intel Xeon)."]}